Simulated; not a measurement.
{"formula": "PaO2I", "space_group": "Cmcm", "property": "effective masses", "method": {"name": "r²SCAN+rVV10 without spin–orbit coupling or phonons, as the bare bands' conductivity masses, averaged over each edge's carriers at 300 K", "program": "The DFT code and BoltzTraP2 26.3.1"}, "notes": ["The layers lie in the ac plane.", "A carrier's mass is the harmonic mean over directions.", "The distance to the next band is the least at one k-point, among the states within 0.1 eV of the edge.", "A density-of-states mass gives the effective density of states at 300 K, and can lie under the conductivity mass where a band isn't parabolic.", "Values are capped at 50 mₑ. A heavier mass is only rough, and the interpolation's noise can make it far too light.", "In reality an actinide's 5f bands are much changed by spin–orbit coupling and by correlation, which are left out, so the figures for any edge that is made of them are only a rough guide.", "Coordinates of k are in the reciprocal axes of the conventional cell.", "The remaining notes are on the crystal's structure and ground state.", "Few compounds of Pa have been made, so a missing competing phase is likelier than usual.", "Where empty 5f levels set the gap, that in r²SCAN+rVV10 can be far narrower than a hybrid functional's, and we haven't tested it against measurement.", "With spin–orbit coupling a gap in r²SCAN+rVV10 is usually too narrow, so it needn't be nearer the real one than the gap without."], "caution": "Some of these results are doubtful; see the notes after them.", "structure": {"cell": {"a": 4.172, "b": 22.058, "c": 4.097}, "sites": [["Pa", "4c", 0, 0.0707, 0.25], ["O", "4c", 0, 0.5712, 0.25], ["O", "4c", 0, 0.9666, 0.25], ["I", "4c", 0, 0.8186, 0.25]], "relaxed_in": "r²SCAN+rVV10", "starting_structure": "a guess, made by putting other elements into another crystal's structure, and relaxing or resizing it with learned potentials"}, "values": {"electron_mass_mₑ": 16, "electron_masses_by_direction_mₑ": {"along c": 8.7, "along a": 13, "along b": "over 50"}, "electron_mass_within_layers_mₑ": 10, "electron_density_of_states_mass_mₑ": 14, "effective_density_of_conduction_states_at_300_K_per_cm3": 1.3e+21, "conduction_bottom_at": "zone-boundary point k = (0.5, 0.5, 0)", "distance_to_the_next_conduction_band_eV": 0.0, "hole_mass_mₑ": 1.4, "hole_masses_by_direction_mₑ": {"along a": 0.5, "along c": 9.8, "along b": 23}, "hole_mass_within_layers_mₑ": 0.95, "hole_density_of_states_mass_mₑ": 4.5, "effective_density_of_valence_states_at_300_K_per_cm3": 2.4e+20, "valence_top_at": "near k = (0, 1, 0.33)", "distance_to_the_next_valence_band_eV": 0.0}, "ground_state": {"method": "r²SCAN+rVV10", "program": "dft", "energy_above_hull_meV_per_atom": 0, "magnetic_order": "none"}, "notes_on_the_results": {"notes": ["Electrons, whose edge lies at the zone-boundary point k = (0.5, 0.5, 0): 8.71 mₑ along c, 12.9 along a and 1400 along b, with a harmonic mean of 15.6. Within the layers the mass runs from 8.71 mₑ along c to 12.9 along a, with a harmonic mean of 10.4. Their density-of-states mass, with all bands and valleys, is 13.6 mₑ. At the edge's own wavevector, the next band lies 0.07 eV higher. Among the states within 0.1 eV of the edge, that vertical distance falls to zero.", "HSE06 puts the conduction bottom at Γ, so the electrons' masses may differ from these.", "HSE06 puts the valence top near k = (0, 0.89, 0.34), so the holes' masses may differ from these."], "on_the_method": {"known_error": "We have no test on bands as narrow as its electrons', whose masses depend strongly on the functional, and whose real carriers often hop as small polarons."}}, "run_times": {"this_property": ["r²SCAN+rVV10 single point with band energies, 2 runs (8 atoms, 42 k-points): 7 s (bands at 1 k-point) and 17 s (bands at 65 k-points) on 4 vCPUs (Intel Xeon).", "r²SCAN+rVV10 single point with band energies, 4 runs (8 atoms, 42 k-points): from 8 s (bands at 294 k-points) to 14 s (bands at 320 k-points) on 16 vCPUs (AMD EPYC), summing to 43 s.", "BoltzTraP2, band interpolation and Boltzmann transport (8 atoms, 12 bands, 568 irreducible k-points): 8 s on 4 vCPUs (AMD EPYC).", "Together these used 14 vCPU-minutes."]}}